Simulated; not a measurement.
{"series": "Ru clusters on bare CoSi₂(111), ending in a Si–Co–Si trilayer", "what_changes": "the number of atoms", "about": "These values are gathered from the members' own records, and the series may have further members that aren't given here. A pair of members is compared in the methods that have both. The methods disagree on it if two put it in opposite orders, each by more than any stated margin, and it's otherwise too close to tell if one is within that margin. Signs are counted likewise. A percentage is null where the mean size is within the margin. Agreement between methods doesn't show that they're right.", "quantities": [{"quantity": "binding of the last atom, against a lone adatom, in eV", "methods_and_checks": ["Slab DFT in our DFT code, on the lowest flat and heaped clusters that a search with learned potentials and DFT found. Each semilocal method relaxed those, and any hybrid's or VASP's values are single points. A positive binding is a gain. One that breaks or much stretches a bond of the slab counts as reacted, and is used only where no other was found, or where most clusters react. A cluster is heaped if an atom sits on top of others, or stands over 1.2 Å above one and clearly further from the slab, so an upright one counts. Any other is called flat, and can be tilted, puckered or even three-dimensional. Either may be a saddle. This method missed our own marks against measurements. In r²SCAN+rVV10, dimers' binding on metals had a median error of 47% (0.09 eV; always guessing the measured median gives 34%), too strong in 6 of 14, with the right sign in 10 of 11 changes over 0.1 eV. Lone atoms' binding, nearly all on metals, had a median error of 26% (0.53 eV; always guessing the measured median gives 15%), too strong in 21 of 26, with the right sign in 48 of 62 changes over 0.1 eV. Whether the flat cluster of six is the lower gave the observed wetting in 50 of 59 pairs, and wrongly said 'wets' in 9 and 'does not wet' in 0, while guessing that metals alone are wetted gets 50. No nitride, silica or passivated face was among these. The search can miss a form's lowest cluster, and the slab, its mesh or a sheet's cell can be too small. A search of twice the effort from another seed, on 25 random pairs whose surface mostly stays intact, ended over 0.1 eV lower for 8 of 129 structures and as much higher for 1 (by at most 1.2 eV, or 11% of that one's binding against free atoms). It found 6 forms that the first hadn't, and missed 3. With a denser mesh (and a metal one layer thicker) or a wider sheet, the binding per atom of 12 clusters of four against free atoms moved by at most 0.09 eV (2%). Heaped less flat moved by at most 0.11 eV (10% of its mean size), but for one case whose new search missed the lowest heap, by 2.0 eV."], "members": [{"member": "2 atoms", "note": "Its flat form's atoms differ in height by 0.9 Å, so that form isn't a level layer. A reacted structure lies 2.4 eV lower in r²SCAN+rVV10. Its own record lists doubts.", "r²SCAN+rVV10": -1.84}, {"member": "5 atoms", "note": "Its flat form's atoms differ in height by 0.9 Å, so that form isn't a level layer. Its own record lists doubts.", "r²SCAN+rVV10": -1.65, "RPBE": -1.24}, {"member": "6 atoms", "note": "Its flat form's atoms differ in height by 1.2 Å, so that form isn't a level layer. Its own record lists doubts.", "r²SCAN+rVV10": -0.75}], "agreement": {"margin": 0.05}}, {"quantity": "energy per atom over the bulk metal, in eV", "methods_and_checks": ["Slab DFT in our DFT code, on the lowest flat and heaped clusters that a search with learned potentials and DFT found. Each semilocal method relaxed those, and any hybrid's or VASP's values are single points. A positive binding is a gain. One that breaks or much stretches a bond of the slab counts as reacted, and is used only where no other was found, or where most clusters react. A cluster is heaped if an atom sits on top of others, or stands over 1.2 Å above one and clearly further from the slab, so an upright one counts. Any other is called flat, and can be tilted, puckered or even three-dimensional. Either may be a saddle. This method missed our own marks against measurements. In r²SCAN+rVV10, dimers' binding on metals had a median error of 47% (0.09 eV; always guessing the measured median gives 34%), too strong in 6 of 14, with the right sign in 10 of 11 changes over 0.1 eV. Lone atoms' binding, nearly all on metals, had a median error of 26% (0.53 eV; always guessing the measured median gives 15%), too strong in 21 of 26, with the right sign in 48 of 62 changes over 0.1 eV. Whether the flat cluster of six is the lower gave the observed wetting in 50 of 59 pairs, and wrongly said 'wets' in 9 and 'does not wet' in 0, while guessing that metals alone are wetted gets 50. No nitride, silica or passivated face was among these. The search can miss a form's lowest cluster, and the slab, its mesh or a sheet's cell can be too small. A search of twice the effort from another seed, on 25 random pairs whose surface mostly stays intact, ended over 0.1 eV lower for 8 of 129 structures and as much higher for 1 (by at most 1.2 eV, or 11% of that one's binding against free atoms). It found 6 forms that the first hadn't, and missed 3. With a denser mesh (and a metal one layer thicker) or a wider sheet, the binding per atom of 12 clusters of four against free atoms moved by at most 0.09 eV (2%). Heaped less flat moved by at most 0.11 eV (10% of its mean size), but for one case whose new search missed the lowest heap, by 2.0 eV."], "members": [{"member": "2 atoms", "note": "Its flat form's atoms differ in height by 0.9 Å, so that form isn't a level layer. A reacted structure lies 2.4 eV lower in r²SCAN+rVV10. Its own record lists doubts.", "r²SCAN+rVV10": 0.65}, {"member": "4 atoms", "note": "Its flat form's atoms differ in height by 1.1 Å, so that form isn't a level layer. Its own record lists doubts.", "r²SCAN+rVV10": 0.13, "RPBE": 0.12}, {"member": "5 atoms", "note": "Its flat form's atoms differ in height by 0.9 Å, so that form isn't a level layer. Its own record lists doubts.", "r²SCAN+rVV10": 0.38, "RPBE": 0.31}, {"member": "6 atoms", "note": "Its flat form's atoms differ in height by 1.2 Å, so that form isn't a level layer. Its own record lists doubts.", "r²SCAN+rVV10": 0.4}], "agreement": {"margin": 0.04, "RPBE against r²SCAN+rVV10": {"on_each_member's_sign": {"agree": 2, "disagree": 0}, "on_each_pair's_order": {"agree": 1, "disagree": 0}, "mean_difference": -0.04, "mean_absolute_difference_as_percent_of_the_mean_size": 15.7, "mean_absolute_difference_in_changes_between_members_as_percent_of_their_mean_size": 24.0}}}, {"quantity": "heaped less flat, for the whole cluster (positive if flat is lower), in eV", "methods_and_checks": ["Slab DFT in our DFT code, on the lowest flat and heaped clusters that a search with learned potentials and DFT found. Each semilocal method relaxed those, and any hybrid's or VASP's values are single points. A positive binding is a gain. One that breaks or much stretches a bond of the slab counts as reacted, and is used only where no other was found, or where most clusters react. A cluster is heaped if an atom sits on top of others, or stands over 1.2 Å above one and clearly further from the slab, so an upright one counts. Any other is called flat, and can be tilted, puckered or even three-dimensional. Either may be a saddle. This method missed our own marks against measurements. In r²SCAN+rVV10, dimers' binding on metals had a median error of 47% (0.09 eV; always guessing the measured median gives 34%), too strong in 6 of 14, with the right sign in 10 of 11 changes over 0.1 eV. Lone atoms' binding, nearly all on metals, had a median error of 26% (0.53 eV; always guessing the measured median gives 15%), too strong in 21 of 26, with the right sign in 48 of 62 changes over 0.1 eV. Whether the flat cluster of six is the lower gave the observed wetting in 50 of 59 pairs, and wrongly said 'wets' in 9 and 'does not wet' in 0, while guessing that metals alone are wetted gets 50. No nitride, silica or passivated face was among these. The search can miss a form's lowest cluster, and the slab, its mesh or a sheet's cell can be too small. A search of twice the effort from another seed, on 25 random pairs whose surface mostly stays intact, ended over 0.1 eV lower for 8 of 129 structures and as much higher for 1 (by at most 1.2 eV, or 11% of that one's binding against free atoms). It found 6 forms that the first hadn't, and missed 3. With a denser mesh (and a metal one layer thicker) or a wider sheet, the binding per atom of 12 clusters of four against free atoms moved by at most 0.09 eV (2%). Heaped less flat moved by at most 0.11 eV (10% of its mean size), but for one case whose new search missed the lowest heap, by 2.0 eV."], "members": [{"member": "4 atoms", "note": "Its flat form's atoms differ in height by 1.1 Å, so that form isn't a level layer. Its own record lists doubts.", "r²SCAN+rVV10": 6.12, "RPBE": 5.05}, {"member": "5 atoms", "note": "Its flat form's atoms differ in height by 0.9 Å, so that form isn't a level layer. Its own record lists doubts.", "r²SCAN+rVV10": 4.05}, {"member": "6 atoms", "note": "Its flat form's atoms differ in height by 1.2 Å, so that form isn't a level layer. Its own record lists doubts.", "r²SCAN+rVV10": 1.35}], "agreement": {"margin": 0.05}}]}